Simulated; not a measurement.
{"film": "amorphous In–W oxide (In:W = 5:1)", "defect": "one H in an oxygen vacancy", "series": "Single H atoms in oxygen vacancies in amorphous In–W oxide (In:W = 5:1), from site to site", "method": "Plane-wave PAW DFT in our DFT code, at the one k-point (¼, ¼, ¼) and at the film's own fixed lattice. r²SCAN found the structures, with the middle of a smooth cutoff at 330 eV in the searches and then at 540 eV. HSE06, DD-PBE0 and HISS are single points at those structures, at 510 eV. DD-PBE0 has 1/ε∞ = 0.258 of exact exchange, by the film's calculated ε∞, and HISS is a double range-separated hybrid. An even number of electrons was relaxed without spin, and then tested for a lower magnetic state in r²SCAN, but in the hybrids' single points only at saddles with a narrow gap, and where W has about a fifth or more of r²SCAN's highest filled level. \"HSE06, relaxed\" is no single point, but has each structure converged again in HSE06. At each charge DFT relaxed starting structures about the site, and for a full shell that stayed there a learned potential proposed more. The lowest form at the site was taken, which needn't be the lowest in the cell. Where hops were searched, it then settled, step by step, into any lower minimum that it reaches with its electrons kept, either over less than 0.2 eV or, if that minimum is no hop away, by a way no higher than its lowest hop. Values are for the settled form unless they say otherwise. No search was made for single electrons on one or two W ions, which r²SCAN may not hold. Only forms with the H on metal were searched, and a hydroxyl beside trapped electrons may lie lower, as one did by 1.1 eV in r²SCAN in a cell of amorphous SnO₂. Further electrons count as the defect's if a metal within 4.2 Å of the H has a good share of them, so their trap may be a new bond beside it. Some starts at −1 moved metals, an O or the H by 1 to 3 Å to make room for one, and how fast such a form arises is unknown. The learned potential followed up only the first round of those starts, and only where that gave a new or lower form. A hop moves an O or H by over 1.5 Å to another site, or changes what an H is bonded to. It keeps any trapped electrons at every minimum and saddle on its way, and in r²SCAN has a barrier back of at least 0.15 eV. Its barrier is r²SCAN's highest saddle over the start, with no zero-point energy or correction for images. Where it has several, those within 0.1 eV of that one were tested too, and some lower ones, as where its prefactor is large. Its rate adds the waiting time over any of them that lengthens the wait by a quarter or more in some method. An untested one may still be the slowest. A rate is along that one way, and counts no time in any minimum but the start. A hop's end may fall further. A single hop may be undone, so these aren't the activation energies of diffusion. Climbing-image nudged elastic bands (NEBs) ran towards the likeliest neighbouring minima. A saddle was sought at each hump, and any that converged was relaxed down both sides, until saddles, or NEBs with no hump, joined the two ends, or a few rounds had run. The lowest hops found are given, with each sort of end in turn. Rates are from harmonic transition-state theory with quantum modes and no thermal expansion, times Skodje and Truhlar's tunnelling factor for a parabolic barrier. A prefactor is one saddle's rate divided by exp(−barrier/kT), so it includes the zero-point energy, which the barrier leaves out. Every method's rate has r²SCAN's prefactor, in which any other mode within 15 cm⁻¹ of zero counts as 15. The modes are the whole cell's, at the lower cutoff. Structures and charges are r²SCAN's. A metal counts as bonded to O and to H within 2.65 and 2.45 Å for In and 2.55 and 2.25 Å for W. A bond to O is broken or made if it passes that by 0.15 Å on both sides. Coordinates are in Å from the O, the vacant site, the H or the middle of two H.", "film's_making": "The film is modelled by 6 cubic and periodic cells of 165 atoms, with no surface and no hydrogen of their own. They're fully oxidised (In at +3, W at +6), so no cation dopes them, and they have no carriers. A learned potential cooled each from a melt, at 30 K/ps from 1,900 to 700 K, at no pressure. Its cations began mixed at random, and cells so small can't show whether they would separate. r²SCAN relaxed the cells to zero pressure, though a cube keeps a shear stress, mostly of 1 to 2 GPa, and aged them: it put a vacancy (neutral, and +2) or a proton at each O, or a hydride beside each metal atom, relaxed, undid that and relaxed again, and kept forms that were over 0.04 eV lower with no O–O or metal–metal bond. A wider search can still find lower ones. A sputtered or ALD film isn't made so, and its structure may differ.", "known_errors": "A random sample of defects was repeated, across some tens of amorphous oxides of In or Sn with various other cations. At the same structures, 55 r²SCAN barriers differed in VASP by 0.04 eV (root mean square; 5% of their mean). Against the RPA at the same structures, 227 barriers differed by 14% of their mean in r²SCAN, 8% in HSE06, 7% in DD-PBE0 and 18% in HISS (root mean squares). On average r²SCAN's were 7% lower, and HISS's 7% higher. The following tests are of the same methods in amorphous In–Ga–Zn oxides, and not in this film. At 34 sites r²SCAN's search was repeated with twice the effort and another seed. Of their 50 lowest barriers, 37 stayed within 0.05 eV. The rest moved by a median of 24%, and three several-fold, mostly as the defect began in another form. At the full cutoff and with opposite finite differences, 12 hops' r²SCAN prefactors moved by 0.08 of a decade (root mean square; 20%), but the harmonic approximation itself wasn't tested. Converged again in cells eight times as large, in r²SCAN at the lower cutoff, 61 barriers moved by 0.10 eV (root mean square; 12% of their mean), and most where the defect rearranges the film widely. Nine more had saddles whose filled level lay over r²SCAN's conduction edge or within 0.3 eV of it, and at least four of those ionised. Even with their electrons kept at the defect, the nine fell by 25% on average (17% in HSE06 at those structures), and two by over 75%.", "lab_check": "Nothing that this method gives for defects in this film has been checked against measurements. Against six measured amorphous oxides with Sn or Mg, HSE06's gaps were on average 31% too narrow, and HISS's and DD-PBE0's 12 and 15% off (root mean squares). What follows is of the same method in oxides of In, Ga and Zn alone. We found no measured barrier or rate that is known to be this defect's, so these values are unchecked. Models of films' anneals and transistors' drift that were built on like calculations have missed their tests against measurements.", "cell": {"atoms": "In50 W10 O105", "side_Å": 13.17, "film's_density_g/cm³": 6.73}, "site": "cell 6, site 117 (In2W), an O that was chosen at random, apart from its cell's others", "charges": [{"charge": "+1", "start": {"vacant_O_site_in_the_perfect_film": {"its_metals_(and_how_many_O_each_has)": "W at 1.89 Å (6 O), In at 2.13 Å (5 O), In at 2.32 Å (6 O)", "Bader_charge_e": -1.22, "electron's_potential_energy_over_the_mean_at_O_eV": 0.09}, "hydrogen_is": "H on metal", "hydrogen": [{"nearest_O_Å": 2.488, "its_metals": "In at 1.79 Å (5 O)", "Bader_charge_e": -0.43}]}, "search": "70 relaxations at neighbouring places, 35 NEBs and 45 saddles", "ionising": "It can give electrons to the conduction band, as it becomes a hydroxyl. In r²SCAN the lowest such way found has its top 0.98 eV over the start. That is only an upper bound, and has no rate, since the band lies well over its true edge at this k-point.", "hops": [{"hop": "H moves among the metals", "saddles_on_the_way": 3, "H_moves_Å": [1.94], "film's_change": {"furthest_move": "O by 1.86 Å", "move_over_0.5_Å": "7 O and 4 In", "bonds_broken": "4 In–O and 2 W–O", "bonds_made": "4 In–O and 1 W–O"}, "saddle": {"its_unstable_mode_moves_most": "O", "hydrogen": [{"nearest_O_Å": 2.515, "its_metals": "In at 1.80 Å (5 O)", "Bader_charge_e": -0.41}], "moving_O's_metals": "In at 2.07 Å (5 O), In at 2.18 Å (5 O), In at 2.41 Å (6 O)", "atoms_within_3.5_Å_of_the_moving_O_xyz": "O 0.00 0.00 0.00; In 1.02 0.04 -1.80; In 1.04 1.50 1.19; In -1.75 -0.51 1.57; O -0.45 0.81 2.69; O 2.60 1.11 -0.49; O -0.46 -2.10 2.01; O -2.93 0.68 0.27; In 0.25 -3.00 0.30; O 2.26 -0.42 2.02; O -0.16 -1.51 -2.67; H 0.17 3.03 0.87; O -1.92 1.42 -2.21; O -2.60 -1.46 -1.34; O 2.22 -2.52 -0.33; In 3.42 -0.66 0.24; W -2.61 2.22 -0.69", "imaginary_wavenumber_cm⁻¹": 74}, "end": {"hydrogen_is": "H on metal", "hydrogen": [{"nearest_O_Å": 2.645, "its_metals": "In at 1.94 Å (4 O), In at 1.97 Å (5 O)", "Bader_charge_e": -0.44}]}, "end_over_the_start_eV": {"r²SCAN": -0.41, "HSE06": -0.43, "DD-PBE0": -0.43, "HISS": -0.46, "HSE06, relaxed": -0.46}, "barrier_eV": {"r²SCAN": 0.33, "HSE06": 0.41, "DD-PBE0": 0.41, "HISS": 0.5, "HSE06, relaxed": 0.38}, "barrier's_range_across_methods": {"eV": 0.17, "percent_of_their_mean": 42}, "zero-point_change_eV": -0.03, "other_saddles_that_slow_it": [{"over_r²SCAN's_highest_eV": {"r²SCAN": -0.11, "HSE06": -0.08, "DD-PBE0": -0.08, "HISS": -0.05}, "imaginary_wavenumber_cm⁻¹": 73, "zero-point_change_eV": -0.04, "prefactor_THz": {"100 °C": 32.0, "250 °C": 28.0, "400 °C": 27.0}}], "rates": {"100 °C": {"prefactor_THz": 35.0, "log10_of_the_rate_per_second": {"r²SCAN": 9.1, "HSE06": 8.0, "DD-PBE0": 8.0, "HISS": 6.7, "HSE06, relaxed": 8.3}, "range_in_decades": 2.4, "H's_rate_over_D's": 1.1}, "250 °C": {"prefactor_THz": 34.0, "log10_of_the_rate_per_second": {"r²SCAN": 10.3, "HSE06": 9.5, "DD-PBE0": 9.5, "HISS": 8.6, "HSE06, relaxed": 9.7}, "range_in_decades": 1.8, "H's_rate_over_D's": 1.0}, "400 °C": {"prefactor_THz": 33.0, "log10_of_the_rate_per_second": {"r²SCAN": 11.0, "HSE06": 10.4, "DD-PBE0": 10.3, "HISS": 9.6, "HSE06, relaxed": 10.5}, "range_in_decades": 1.4, "H's_rate_over_D's": 1.0}}, "notes": ["Its rates, and H's over D's (in r²SCAN), count the other saddle given too, while the barrier and the prefactor beside them are those of r²SCAN's highest alone. A height over it is from single points at both saddles, as the search left them, with spin tested only at a narrow gap. Relaxed HSE06 takes HSE06's."]}, {"hop": "from H on metal to a hydroxyl", "saddles_on_the_way": 1, "H_moves_Å": [3.2], "film's_change": {"furthest_move": "O by 0.57 Å", "move_over_0.5_Å": "1 O", "bonds_broken": "1 In–O"}, "saddle": {"its_unstable_mode_moves_most": "H", "hydrogen": [{"nearest_O_Å": 1.414, "next_O_Å": 2.5, "between_those_O_Å": 2.74, "nearest_O's_metals": "W at 1.94 Å (6 O), In at 2.07 Å (5 O)", "its_metals": "In at 1.83 Å (3 O)", "Bader_charge_e": 0.03}], "atoms_within_3.5_Å_of_the_moving_H_xyz": "H 0.00 0.00 0.00; O 1.33 -0.26 -0.40; In -0.71 0.02 1.68; O 0.88 2.29 0.48; O -0.85 0.21 -2.40; In -1.87 -1.17 -1.30; W 2.32 1.32 0.12; In 1.55 -2.15 0.42; O 0.41 -1.88 2.26; O -2.05 -2.12 0.47; O 2.48 0.49 1.82; O -2.80 1.99 -0.55", "imaginary_wavenumber_cm⁻¹": 1071}, "end": {"hydrogen_is": "a hydroxyl", "hydrogen": [{"nearest_O_Å": 0.98, "next_O_Å": 1.92, "between_those_O_Å": 2.81, "nearest_O's_metals": "In at 2.09 Å (5 O), W at 2.10 Å (6 O)", "Bader_charge_e": 0.63}], "trapped_electrons": {"of_the_highest_filled_level": "In with 3 O has 34% (and gains 0.89 e), In with 4 O has 6% (and gains 0.24 e)", "closest_of_those_metals": "In–In at 3.15 Å, against 3.17 in the perfect film"}}, "end_over_the_start_eV": {"r²SCAN": -0.24, "HSE06": -0.27, "DD-PBE0": -0.25, "HISS": -0.07, "HSE06, relaxed": -0.28}, "barrier_eV": {"r²SCAN": 0.99, "HSE06": 0.99, "DD-PBE0": 1.01, "HISS": 1.18, "HSE06, relaxed": 0.99}, "barrier's_range_across_methods": {"eV": 0.19, "percent_of_their_mean": 18}, "zero-point_change_eV": -0.04, "rates": {"100 °C": {"prefactor_THz": 50.0, "log10_of_the_rate_per_second": {"r²SCAN": 0.3, "HSE06": 0.3, "DD-PBE0": 0.0, "HISS": -2.2, "HSE06, relaxed": 0.3}, "range_in_decades": 2.5, "H's_rate_over_D's": 2.3}, "250 °C": {"prefactor_THz": 27.0, "log10_of_the_rate_per_second": {"r²SCAN": 3.9, "HSE06": 3.9, "DD-PBE0": 3.7, "HISS": 2.1, "HSE06, relaxed": 3.9}, "range_in_decades": 1.8, "H's_rate_over_D's": 1.7}, "400 °C": {"prefactor_THz": 21.0, "log10_of_the_rate_per_second": {"r²SCAN": 5.9, "HSE06": 5.9, "DD-PBE0": 5.7, "HISS": 4.5, "HSE06, relaxed": 5.9}, "range_in_decades": 1.4, "H's_rate_over_D's": 1.6}}}, {"hop": "from H on metal to a hydroxyl", "saddles_on_the_way": 3, "H_moves_Å": [2.74], "film's_change": {"furthest_move": "In by 1.38 Å", "move_over_0.5_Å": "2 In", "bonds_broken": "4 In–O", "bonds_made": "2 In–O"}, "saddle": {"its_unstable_mode_moves_most": "H", "hydrogen": [{"nearest_O_Å": 1.536, "its_metals": "In at 1.77 Å (3 O), In at 2.44 Å (5 O)", "Bader_charge_e": -0.05}], "atoms_within_3.5_Å_of_the_moving_H_xyz": "H 0.00 0.00 0.00; O -0.01 -1.50 -0.32; In 0.98 0.78 1.25; In 0.95 -0.96 -2.03; O -0.67 0.01 2.66; O 2.68 0.18 -0.73; In -2.07 -1.35 1.71; O -3.00 -0.09 0.33; O 2.05 -1.25 1.93; O -2.18 0.69 -2.16; W -2.71 1.52 -0.56; O 0.81 0.80 -3.02; O -1.37 2.77 -0.93", "imaginary_wavenumber_cm⁻¹": 1041}, "end": {"hydrogen_is": "a hydroxyl", "hydrogen": [{"nearest_O_Å": 0.98, "next_O_Å": 1.89, "between_those_O_Å": 2.84, "nearest_O's_metals": "In at 2.10 Å (5 O), In at 2.29 Å (5 O)", "Bader_charge_e": 0.57}], "trapped_electrons": {"of_the_highest_filled_level": "In with 3 O has 41% (and gains 1.00 e)"}}, "end_over_the_start_eV": {"r²SCAN": -0.26, "HSE06": -0.29, "DD-PBE0": -0.27, "HISS": -0.11, "HSE06, relaxed": -0.32}, "barrier_eV": {"r²SCAN": 1.13, "HSE06": 1.26, "DD-PBE0": 1.28, "HISS": 1.5}, "barrier's_range_across_methods": {"eV": 0.38, "percent_of_their_mean": 29}, "zero-point_change_eV": -0.09, "rates": {"100 °C": {"prefactor_THz": 1900.0, "log10_of_the_rate_per_second": {"r²SCAN": 0.0, "HSE06": -1.7, "DD-PBE0": -2.0, "HISS": -5.0}, "range_in_decades": 5.1, "H's_rate_over_D's": 2.2}, "250 °C": {"prefactor_THz": 940.0, "log10_of_the_rate_per_second": {"r²SCAN": 4.1, "HSE06": 2.8, "DD-PBE0": 2.6, "HISS": 0.5}, "range_in_decades": 3.6, "H's_rate_over_D's": 1.7}, "400 °C": {"prefactor_THz": 710.0, "log10_of_the_rate_per_second": {"r²SCAN": 6.4, "HSE06": 5.4, "DD-PBE0": 5.3, "HISS": 3.6}, "range_in_decades": 2.8, "H's_rate_over_D's": 1.6}}, "notes": ["At the saddle, relaxing in HSE06 led to another structure, with a move of 0.6 Å, so that has no value."]}]}], "note_on_the_runs": "A run of rough relaxations has up to four, with the time of all and the steps of the longest.", "run_times": ["rough r²SCAN relaxations of a search, in our DFT code, 27 runs (165 atoms): 700 to 3,654 s each on 4 vCPUs (AMD EPYC, Intel Xeon).", "rough r²SCAN bands, with their saddles and descents, in our DFT code, 35 runs (165 atoms): 426 to 5,098 s each on 4 vCPUs (AMD EPYC, Intel Xeon).", "r²SCAN saddle search and single point, in our DFT code, 4 runs (165 atoms): 437 to 459 s each on 8 vCPUs (AMD EPYC).", "single points in HSE06, DD-PBE0, HISS, with the search for lower states, in our DFT code, 3 runs (165 atoms): 1,008 to 2,129 s each on 16 vCPUs (AMD EPYC, Intel Xeon).", "HSE06 saddle search and single point, in our DFT code, 3 runs (165 atoms): 2,027 to 3,144 s each on 16 vCPUs (AMD EPYC, Intel Xeon).", "r²SCAN relaxation and single point, in our DFT code, 3 runs (165 atoms): 402 to 443 s each on 8 vCPUs (AMD EPYC).", "single points in HSE06, DD-PBE0, HISS, with the search for lower states, in our DFT code, 3 runs (165 atoms): 50 to 83 s each on one H100.", "HSE06 relaxation and single point, in our DFT code, 3 runs (165 atoms): 530 to 1,798 s each on 16 vCPUs (AMD EPYC, Intel Xeon).", "the whole cell's rough r²SCAN force constants, by finite differences, in our DFT code, 6 runs (165 atoms): 184 to 261 s each on one H100.", "single points in r²SCAN, HSE06, DD-PBE0, HISS, with the search for lower states, in our DFT code, 3 runs (165 atoms): 52 to 64 s each on one H100."]}